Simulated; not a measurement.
{"series": "Clusters of 5 atoms on bare GaN(10-10)", "what_changes": "the metal", "about": "These values are gathered from the members' own records, and the series may have further members that aren't given here. A pair of members is compared in the methods that have both. The methods disagree on it if two put it in opposite orders, each by more than any stated margin, and it's otherwise too close to tell if one is within that margin. Signs are counted likewise. A percentage is null where the mean size is within the margin. Agreement between methods doesn't show that they're right.", "quantities": [{"quantity": "heaped less flat, for the whole cluster (positive if flat is lower), in eV", "methods_and_checks": ["Slab DFT in our DFT code, on the lowest flat and heaped clusters that a search with learned potentials and DFT found. Each semilocal method relaxed those, and any hybrid's or VASP's values are single points. A positive binding is a gain. One that breaks or much stretches a bond of the slab counts as reacted, and is used only where no other was found, or where most clusters react. A cluster is heaped if an atom sits on top of others, or stands over 1.2 Å above one and clearly further from the slab, so an upright one counts. Any other is called flat, and can be tilted, puckered or even three-dimensional. Either may be a saddle. This method missed our own marks against measurements. In r²SCAN+rVV10, dimers' binding on metals had a median error of 47% (0.09 eV; always guessing the measured median gives 34%), too strong in 6 of 14, with the right sign in 10 of 11 changes over 0.1 eV. Lone atoms' binding, nearly all on metals, had a median error of 26% (0.53 eV; always guessing the measured median gives 15%), too strong in 21 of 26, with the right sign in 48 of 62 changes over 0.1 eV. Whether the flat cluster of six is the lower gave the observed wetting in 50 of 59 pairs, and wrongly said 'wets' in 9 and 'does not wet' in 0, while guessing that metals alone are wetted gets 50. No nitride, silica or passivated face was among these. The search can miss a form's lowest cluster, and the slab, its mesh or a sheet's cell can be too small. A search of twice the effort from another seed, on 25 random pairs whose surface mostly stays intact, ended over 0.1 eV lower for 8 of 129 structures and as much higher for 1 (by at most 1.2 eV, or 11% of that one's binding against free atoms). It found 6 forms that the first hadn't, and missed 3. With a denser mesh (and a metal one layer thicker) or a wider sheet, the binding per atom of 12 clusters of four against free atoms moved by at most 0.09 eV (2%). Heaped less flat moved by at most 0.11 eV (10% of its mean size), but for one case whose new search missed the lowest heap, by 2.0 eV."], "members": [{"member": "Ag", "r²SCAN+rVV10": 0.27, "PBEsol": 0.22, "rev-vdW-DF2": 0.11}, {"member": "Al", "note": "Its own record lists doubts.", "r²SCAN+rVV10": 0.9, "PBEsol": 0.82, "rev-vdW-DF2": 1.18}, {"member": "Au", "note": "Its flat form's atoms differ in height by 0.8 Å, so that form isn't a level layer. Its own record lists doubts.", "r²SCAN+rVV10": -0.35, "PBEsol": -0.49, "rev-vdW-DF2": -0.39}, {"member": "Co", "note": "In PBEsol and rev-vdW-DF2 its lone adatom is another, from a wider search. Its own record lists doubts.", "r²SCAN+rVV10": 0.44, "PBEsol": 0.42, "rev-vdW-DF2": 0.51}, {"member": "Cu", "r²SCAN+rVV10": 0.32, "PBEsol": 0.33, "rev-vdW-DF2": 0.17}, {"member": "Fe", "note": "Its own record lists doubts.", "r²SCAN+rVV10": 0.86, "PBEsol": 0.63, "rev-vdW-DF2": 0.67}, {"member": "Ir", "note": "Its own record lists doubts.", "r²SCAN+rVV10": 0.15, "PBEsol": -0.1, "rev-vdW-DF2": 0.12}, {"member": "Mn", "note": "Its own record lists doubts.", "r²SCAN+rVV10": 1.38, "PBEsol": 0.84, "rev-vdW-DF2": 0.94}, {"member": "Mo", "note": "Its own record lists doubts.", "r²SCAN+rVV10": 0.89, "PBEsol": 0.65, "rev-vdW-DF2": 0.68}, {"member": "Nb", "note": "Its own record lists doubts.", "r²SCAN+rVV10": 0.92, "PBEsol": 0.75, "rev-vdW-DF2": 0.79}, {"member": "Ni", "note": "Its own record lists doubts.", "r²SCAN+rVV10": 0.49, "PBEsol": 0.01, "rev-vdW-DF2": 0.17}, {"member": "Pd", "note": "Its own record lists doubts.", "r²SCAN+rVV10": -0.02, "PBEsol": -0.17, "rev-vdW-DF2": 0.06}, {"member": "Pt", "note": "Its own record lists doubts.", "r²SCAN+rVV10": 0.19, "PBEsol": 0.07, "rev-vdW-DF2": 0.16}, {"member": "Re", "note": "Its own record lists doubts.", "r²SCAN+rVV10": 0.45, "PBEsol": 0.16, "rev-vdW-DF2": 0.19}, {"member": "Rh", "note": "Its own record lists doubts.", "r²SCAN+rVV10": 0.21, "PBEsol": 0.04, "rev-vdW-DF2": 0.36}, {"member": "Ru", "note": "Its own record lists doubts.", "r²SCAN+rVV10": 0.47, "PBEsol": 0.53, "rev-vdW-DF2": 0.8}, {"member": "Sb", "note": "Its own record lists doubts.", "r²SCAN+rVV10": 1.05, "PBEsol": 1.03, "rev-vdW-DF2": 1.14}, {"member": "Ta", "note": "A reacted structure lies 1.8 eV lower in r²SCAN+rVV10. Its own record lists doubts.", "r²SCAN+rVV10": 0.72, "PBEsol": 0.51, "rev-vdW-DF2": 0.55}, {"member": "Ti", "note": "A reacted structure lies 2.9 eV lower in r²SCAN+rVV10. Its own record lists doubts.", "r²SCAN+rVV10": 0.48, "PBEsol": 0.07, "rev-vdW-DF2": 0.26}, {"member": "W", "note": "A reacted structure lies 1.4 eV lower in r²SCAN+rVV10. Its own record lists doubts.", "r²SCAN+rVV10": 0.73, "PBEsol": 0.69, "rev-vdW-DF2": 0.7}, {"member": "Zn", "r²SCAN+rVV10": 1.13, "PBEsol": 1.04, "rev-vdW-DF2": 0.63}], "agreement": {"margin": 0.05, "all methods": {"on_each_member's_sign": {"agree": 17, "disagree": 2, "too_close_to_tell": 2}, "on_each_pair's_order": {"agree": 152, "disagree": 26, "too_close_to_tell": 32}}, "PBEsol against r²SCAN+rVV10": {"on_each_member's_sign": {"agree": 17, "disagree": 1, "too_close_to_tell": 3}, "on_each_pair's_order": {"agree": 174, "disagree": 10, "too_close_to_tell": 26}, "mean_difference": -0.173, "mean_absolute_difference_as_percent_of_the_mean_size": 30.4, "mean_absolute_difference_in_changes_between_members_as_percent_of_their_mean_size": 36.9}, "rev-vdW-DF2 against r²SCAN+rVV10": {"on_each_member's_sign": {"agree": 20, "disagree": 0, "too_close_to_tell": 1}, "on_each_pair's_order": {"agree": 158, "disagree": 16, "too_close_to_tell": 36}, "mean_difference": -0.0895, "mean_absolute_difference_as_percent_of_the_mean_size": 31.2, "mean_absolute_difference_in_changes_between_members_as_percent_of_their_mean_size": 50.4}}}, {"quantity": "binding per atom, against lone adatoms, in eV", "methods_and_checks": ["Slab DFT in our DFT code, on the lowest flat and heaped clusters that a search with learned potentials and DFT found. Each semilocal method relaxed those, and any hybrid's or VASP's values are single points. A positive binding is a gain. One that breaks or much stretches a bond of the slab counts as reacted, and is used only where no other was found, or where most clusters react. A cluster is heaped if an atom sits on top of others, or stands over 1.2 Å above one and clearly further from the slab, so an upright one counts. Any other is called flat, and can be tilted, puckered or even three-dimensional. Either may be a saddle. This method missed our own marks against measurements. In r²SCAN+rVV10, dimers' binding on metals had a median error of 47% (0.09 eV; always guessing the measured median gives 34%), too strong in 6 of 14, with the right sign in 10 of 11 changes over 0.1 eV. Lone atoms' binding, nearly all on metals, had a median error of 26% (0.53 eV; always guessing the measured median gives 15%), too strong in 21 of 26, with the right sign in 48 of 62 changes over 0.1 eV. Whether the flat cluster of six is the lower gave the observed wetting in 50 of 59 pairs, and wrongly said 'wets' in 9 and 'does not wet' in 0, while guessing that metals alone are wetted gets 50. No nitride, silica or passivated face was among these. The search can miss a form's lowest cluster, and the slab, its mesh or a sheet's cell can be too small. A search of twice the effort from another seed, on 25 random pairs whose surface mostly stays intact, ended over 0.1 eV lower for 8 of 129 structures and as much higher for 1 (by at most 1.2 eV, or 11% of that one's binding against free atoms). It found 6 forms that the first hadn't, and missed 3. With a denser mesh (and a metal one layer thicker) or a wider sheet, the binding per atom of 12 clusters of four against free atoms moved by at most 0.09 eV (2%). Heaped less flat moved by at most 0.11 eV (10% of its mean size), but for one case whose new search missed the lowest heap, by 2.0 eV."], "members": [{"member": "Ag", "r²SCAN+rVV10": 0.72, "PBEsol": 0.79, "rev-vdW-DF2": 0.67}, {"member": "Al", "note": "Its own record lists doubts.", "r²SCAN+rVV10": 0.65, "PBEsol": 0.75, "rev-vdW-DF2": 0.62}, {"member": "Au", "note": "Its flat form's atoms differ in height by 0.8 Å, so that form isn't a level layer. Its own record lists doubts.", "r²SCAN+rVV10": 0.78, "PBEsol": 0.89, "rev-vdW-DF2": 0.76}, {"member": "Co", "note": "In PBEsol and rev-vdW-DF2 its lone adatom is another, from a wider search. Its own record lists doubts.", "r²SCAN+rVV10": 0.74, "PBEsol": 1.04, "rev-vdW-DF2": 0.99}, {"member": "Cu", "r²SCAN+rVV10": 0.68, "PBEsol": 0.77, "rev-vdW-DF2": 0.64}, {"member": "Fe", "note": "Its own record lists doubts.", "r²SCAN+rVV10": 0.71, "PBEsol": 1.29, "rev-vdW-DF2": 1.05}, {"member": "Ir", "note": "Its own record lists doubts.", "r²SCAN+rVV10": 1.6, "PBEsol": 1.86, "rev-vdW-DF2": 1.65}, {"member": "Mn", "note": "Its own record lists doubts.", "r²SCAN+rVV10": 0.41, "PBEsol": 0.65, "rev-vdW-DF2": 0.49}, {"member": "Mo", "note": "Its own record lists doubts.", "r²SCAN+rVV10": 1.36, "PBEsol": 1.66, "rev-vdW-DF2": 1.5}, {"member": "Nb", "note": "Its own record lists doubts.", "r²SCAN+rVV10": 0.55, "PBEsol": 0.64, "rev-vdW-DF2": 0.44}, {"member": "Ni", "note": "Its own record lists doubts.", "r²SCAN+rVV10": 0.92, "PBEsol": 0.9, "rev-vdW-DF2": 0.75}, {"member": "Pd", "note": "Its own record lists doubts.", "r²SCAN+rVV10": 0.55, "PBEsol": 0.61, "rev-vdW-DF2": 0.48}, {"member": "Pt", "note": "Its own record lists doubts.", "r²SCAN+rVV10": 0.85, "PBEsol": 0.9, "rev-vdW-DF2": 0.77}, {"member": "Re", "note": "Its own record lists doubts.", "r²SCAN+rVV10": 2.01, "PBEsol": 1.93, "rev-vdW-DF2": 1.78}, {"member": "Rh", "note": "Its own record lists doubts.", "r²SCAN+rVV10": 1.07, "PBEsol": 1.15, "rev-vdW-DF2": 1.13}, {"member": "Ru", "note": "Its own record lists doubts.", "r²SCAN+rVV10": 1.57, "PBEsol": 1.85, "rev-vdW-DF2": 1.79}, {"member": "Sb", "note": "Its own record lists doubts.", "r²SCAN+rVV10": 0.98, "PBEsol": 1.11, "rev-vdW-DF2": 1.02}, {"member": "Ta", "note": "A reacted structure lies 1.8 eV lower in r²SCAN+rVV10. Its own record lists doubts.", "r²SCAN+rVV10": 0.39, "PBEsol": 0.5, "rev-vdW-DF2": 0.29}, {"member": "Ti", "note": "A reacted structure lies 2.9 eV lower in r²SCAN+rVV10. Its own record lists doubts.", "r²SCAN+rVV10": -0.04, "PBEsol": 0.08, "rev-vdW-DF2": -0.08}, {"member": "W", "note": "A reacted structure lies 1.4 eV lower in r²SCAN+rVV10. Its own record lists doubts.", "r²SCAN+rVV10": 1.45, "PBEsol": 1.52, "rev-vdW-DF2": 1.3}, {"member": "Zn", "r²SCAN+rVV10": 0.26, "PBEsol": 0.28, "rev-vdW-DF2": 0.15}], "agreement": {"margin": 0.04, "all methods": {"on_each_member's_sign": {"agree": 20, "disagree": 1}, "on_each_pair's_order": {"agree": 183, "disagree": 9, "too_close_to_tell": 18}}, "PBEsol against r²SCAN+rVV10": {"on_each_member's_sign": {"agree": 20, "disagree": 0, "too_close_to_tell": 1}, "on_each_pair's_order": {"agree": 185, "disagree": 8, "too_close_to_tell": 17}, "mean_difference": 0.141, "mean_absolute_difference_as_percent_of_the_mean_size": 17.3, "mean_absolute_difference_in_changes_between_members_as_percent_of_their_mean_size": 26.7}, "rev-vdW-DF2 against r²SCAN+rVV10": {"on_each_member's_sign": {"agree": 20, "disagree": 0, "too_close_to_tell": 1}, "on_each_pair's_order": {"agree": 186, "disagree": 7, "too_close_to_tell": 17}, "mean_difference": -0.000952, "mean_absolute_difference_as_percent_of_the_mean_size": 13.0, "mean_absolute_difference_in_changes_between_members_as_percent_of_their_mean_size": 28.8}}}, {"quantity": "energy per atom over the bulk metal, in eV", "methods_and_checks": ["Slab DFT in our DFT code, on the lowest flat and heaped clusters that a search with learned potentials and DFT found. Each semilocal method relaxed those, and any hybrid's or VASP's values are single points. A positive binding is a gain. One that breaks or much stretches a bond of the slab counts as reacted, and is used only where no other was found, or where most clusters react. A cluster is heaped if an atom sits on top of others, or stands over 1.2 Å above one and clearly further from the slab, so an upright one counts. Any other is called flat, and can be tilted, puckered or even three-dimensional. Either may be a saddle. This method missed our own marks against measurements. In r²SCAN+rVV10, dimers' binding on metals had a median error of 47% (0.09 eV; always guessing the measured median gives 34%), too strong in 6 of 14, with the right sign in 10 of 11 changes over 0.1 eV. Lone atoms' binding, nearly all on metals, had a median error of 26% (0.53 eV; always guessing the measured median gives 15%), too strong in 21 of 26, with the right sign in 48 of 62 changes over 0.1 eV. Whether the flat cluster of six is the lower gave the observed wetting in 50 of 59 pairs, and wrongly said 'wets' in 9 and 'does not wet' in 0, while guessing that metals alone are wetted gets 50. No nitride, silica or passivated face was among these. The search can miss a form's lowest cluster, and the slab, its mesh or a sheet's cell can be too small. A search of twice the effort from another seed, on 25 random pairs whose surface mostly stays intact, ended over 0.1 eV lower for 8 of 129 structures and as much higher for 1 (by at most 1.2 eV, or 11% of that one's binding against free atoms). It found 6 forms that the first hadn't, and missed 3. With a denser mesh (and a metal one layer thicker) or a wider sheet, the binding per atom of 12 clusters of four against free atoms moved by at most 0.09 eV (2%). Heaped less flat moved by at most 0.11 eV (10% of its mean size), but for one case whose new search missed the lowest heap, by 2.0 eV."], "members": [{"member": "Ag", "r²SCAN+rVV10": 0.75, "PBEsol": 0.75, "rev-vdW-DF2": 0.64}, {"member": "Al", "note": "Its own record lists doubts.", "r²SCAN+rVV10": 0.0, "PBEsol": 0.11, "rev-vdW-DF2": -0.17}, {"member": "Au", "note": "Its flat form's atoms differ in height by 0.8 Å, so that form isn't a level layer. Its own record lists doubts.", "r²SCAN+rVV10": 0.74, "PBEsol": 0.72, "rev-vdW-DF2": 0.61}, {"member": "Co", "note": "In PBEsol and rev-vdW-DF2 its lone adatom is another, from a wider search. Its own record lists doubts.", "r²SCAN+rVV10": 1.36, "PBEsol": 1.61, "rev-vdW-DF2": 1.42}, {"member": "Cu", "r²SCAN+rVV10": 0.92, "PBEsol": 0.91, "rev-vdW-DF2": 0.76}, {"member": "Fe", "note": "Its own record lists doubts.", "r²SCAN+rVV10": 1.3, "PBEsol": 1.52, "rev-vdW-DF2": 1.34}, {"member": "Ir", "note": "Its own record lists doubts.", "r²SCAN+rVV10": 2.19, "PBEsol": 2.31, "rev-vdW-DF2": 2.1}, {"member": "Mo", "note": "Its own record lists doubts.", "r²SCAN+rVV10": 2.01, "PBEsol": 2.12, "rev-vdW-DF2": 1.92}, {"member": "Nb", "note": "Its own record lists doubts.", "r²SCAN+rVV10": 1.45, "PBEsol": 1.62, "rev-vdW-DF2": 1.44}, {"member": "Ni", "note": "Its own record lists doubts.", "r²SCAN+rVV10": 1.14, "PBEsol": 1.29, "rev-vdW-DF2": 1.1}, {"member": "Pd", "note": "Its own record lists doubts.", "r²SCAN+rVV10": 0.94, "PBEsol": 0.96, "rev-vdW-DF2": 0.84}, {"member": "Pt", "note": "Its own record lists doubts.", "r²SCAN+rVV10": 1.18, "PBEsol": 1.28, "rev-vdW-DF2": 1.1}, {"member": "Re", "note": "Its own record lists doubts.", "r²SCAN+rVV10": 2.69, "PBEsol": 2.86, "rev-vdW-DF2": 2.62}, {"member": "Rh", "note": "Its own record lists doubts.", "r²SCAN+rVV10": 1.57, "PBEsol": 1.77, "rev-vdW-DF2": 1.56}, {"member": "Ru", "note": "Its own record lists doubts.", "r²SCAN+rVV10": 2.11, "PBEsol": 2.26, "rev-vdW-DF2": 2.06}, {"member": "Ta", "note": "A reacted structure lies 1.8 eV lower in r²SCAN+rVV10. Its own record lists doubts.", "r²SCAN+rVV10": 1.8, "PBEsol": 1.9, "rev-vdW-DF2": 1.69}, {"member": "Ti", "note": "A reacted structure lies 2.9 eV lower in r²SCAN+rVV10. Its own record lists doubts.", "r²SCAN+rVV10": 0.52, "PBEsol": 0.78, "rev-vdW-DF2": 0.61}, {"member": "W", "note": "A reacted structure lies 1.4 eV lower in r²SCAN+rVV10. Its own record lists doubts.", "r²SCAN+rVV10": 2.7, "PBEsol": 2.69, "rev-vdW-DF2": 2.47}, {"member": "Zn", "r²SCAN+rVV10": 0.23, "PBEsol": 0.28, "rev-vdW-DF2": 0.12}], "agreement": {"margin": 0.04, "all methods": {"on_each_member's_sign": {"agree": 18, "disagree": 1}, "on_each_pair's_order": {"agree": 163, "disagree": 1, "too_close_to_tell": 7}}, "PBEsol against r²SCAN+rVV10": {"on_each_member's_sign": {"agree": 18, "disagree": 0, "too_close_to_tell": 1}, "on_each_pair's_order": {"agree": 164, "disagree": 1, "too_close_to_tell": 6}, "mean_difference": 0.113, "mean_absolute_difference_as_percent_of_the_mean_size": 8.7, "mean_absolute_difference_in_changes_between_members_as_percent_of_their_mean_size": 11.6}, "rev-vdW-DF2 against r²SCAN+rVV10": {"on_each_member's_sign": {"agree": 18, "disagree": 0, "too_close_to_tell": 1}, "on_each_pair's_order": {"agree": 163, "disagree": 0, "too_close_to_tell": 8}, "mean_difference": -0.0721, "mean_absolute_difference_as_percent_of_the_mean_size": 6.8, "mean_absolute_difference_in_changes_between_members_as_percent_of_their_mean_size": 10.3}}}]}